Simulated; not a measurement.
{"property": "how strain changes a point defect's energies", "host": "silicon", "formula": "Si", "defect": "a vacancy of Si", "symbol": "v_Si", "method": "Plane-wave PAW DFT, in a supercell of 256 sites with one k-point away from Γ, Gaussian smearing of 0.01 eV and no symmetry, at 0 K and without vibrations, dispersion or spin–orbit coupling. Each charge starts from its own lowest site, structure and spin, which a search of many sites, rebonded shapes and random moves had found in r²SCAN and HSE06, without strain and with an older build. Other low shapes or spins were tried again here, and any that came lower was taken. HSE06 relaxed the atoms to 0.005 eV/Å without strain, and to 0.01 at each strain of the series. DD-r²SCAN and r²SCAN each moved the atoms again, without strain. Each method has its own lattice and elastic constants, and its cutoff's middle is 390 eV in HSE06, 450 eV in DD-r²SCAN and 450 eV in r²SCAN. DD-r²SCAN is a dielectric-dependent global hybrid on r²SCAN, whose 8.5% of exact exchange is the inverse of r²SCAN's optical permittivity. G₀W₀ gives only the slope of the host's gap, on r²SCAN's orbitals and lattice and among 6×6×6 k-points, and warned that its gap or screening isn't converged. Each relaxed cell was searched for lower electronic states, with an open shell's net spin held. A strained one starts from the unstrained structure and magnetic order, so another form may come lower under strain. Dipoles come from the stress less the perfect supercell's, averaged over the defect's own symmetry. Charged formation energies have Kumagai and Oba's correction, with r²SCAN's static permittivity and its slope in the strain. Their dipoles take the band edge's own slope, in place of the program's estimated offset.", "known_error": "Against measurements, and as a share of their mean size, HSE06 missed the volumes of 12 dopants in Si, Ge, GaAs and diamond by 20% on average, the pressure shifts of 16 levels in Si, Ge, GaAs and InP by 19%, and the traceless dipoles of 6 defects in Si and diamond by 26%, with every clear sign right. Most of those levels' shifts are largely the band's own. No other host was checked, and so no oxide or nitride.", "definitions": "Strain and stress are positive in tension. The conventional cell's a lies along x and its b in the plane of x and y, and tensors are listed as xx, yy, zz, yz, xz and xy. The elastic dipole is minus the formation energy's slope in the strain, with the atoms' chemical potentials fixed. The relaxation volume is that energy's slope in the pressure, where 1 Å³ is 6.24 meV/GPa. It's the crystal's change of volume at a fixed number of sites. An atom's listed neighbours are only its nearest, and may leave out bonds that are over about a tenth longer. So these volumes and the series leave out the new site that a vacancy's atom may take elsewhere, which its formation volume and enthalpy would include. A charged defect's values depend on where its electrons go, and have the Fermi level tied to the valence band's top unless they name the conduction band. Where a strain splits either edge, dipoles and slopes take its mean, while the series takes the highest valence state and the lowest conduction one. Under biaxial strain the crystal is a film on the named plane with a free face, and under uniaxial stress a bar along the named direction with free sides, both by linear elasticity. Slopes are for the printed orientation under each equivalent plane or direction. The series takes at each sign the one that lowers the energy most, as if the defect could turn. Each charge is oriented and turned by itself, so the difference of two charges' printed slopes needn't be a level's.", "notes": ["At the charge 0: Another spin lay close in the search, so the spin is uncertain.", "At the charge -1: The search's lowest state in HSE06 had three unpaired electrons. A distorted one with a single unpaired electron was chosen by hand instead, as the likelier real state, so it needn't be HSE06's lowest.", "By the search it can also take the charge -2, at which it wasn't strained.", "At a biaxial strain of +2% in HSE06, the charge +1 may have changed its form, as an atom moved 0.36 Å, its spin moved and its energy is 16 meV lower than the stresses account for.", "At a uniaxial strain of +1% in HSE06, the charge +1 may have changed its form, as an atom moved 0.27 Å and its spin moved.", "The series has no value for the charge +1 at a biaxial strain of -2%, since a carrier left the defect and spread over the supercell."], "host_crystal": {"space_group": "Fd-3m", "a_b_c_Å": {"HSE06": [5.439, 5.439, 5.439], "DD-r²SCAN": [5.438, 5.438, 5.438], "r²SCAN": [5.444, 5.444, 5.444]}, "volume_per_atom_Å3": {"HSE06": 20.11, "DD-r²SCAN": 20.1, "r²SCAN": 20.17}, "bulk_modulus_GPa": {"HSE06": 98, "DD-r²SCAN": 99, "r²SCAN": 97}, "elastic_constants_in_HSE06_GPa": {"C11": 169, "C12": 63, "C44": 81}, "band_gap_eV": {"HSE06": 1.14, "DD-r²SCAN": 1.13, "r²SCAN": 0.77}, "gap_under_pressure_meV_per_GPa": {"HSE06": -17.8, "DD-r²SCAN": -17.0, "r²SCAN": -17.7, "G₀W₀": -15.4}, "dipole_to_add_per_unit_charge_for_the_conduction_band_in_HSE06_eV": [-1.7, -1.7, -1.7, 0.0, 0.0, 0.0]}, "states": [{"charge": 2, "net_spin_μB": 0, "structure_in_HSE06": {"point_group_within_0.04_Å": "-43m", "in_words": "A site of Si, which in the perfect crystal has 4 neighbours at a mean 2.35 Å, is empty, with 4 Si at 2.40 to 2.41 Å from its middle.", "nearest_atoms_Å": ["Si 1.39 1.39 1.39", "Si -1.39 1.39 -1.39", "Si 1.39 -1.39 -1.39", "Si -1.39 -1.39 1.39"]}, "elastic_dipole_eV": {"HSE06": [-2.1, -2.1, -2.1, 0.0, 0.0, 0.0], "DD-r²SCAN": [-2.3, -2.3, -2.3, 0.0, 0.0, 0.0], "r²SCAN": [-2.6, -2.6, -2.6, 0.0, 0.0, 0.0]}, "relaxation_volume_Å3": {"HSE06": -3.4, "DD-r²SCAN": -3.7, "r²SCAN": -4.2}, "relaxation_volume_with_the_Fermi_level_at_the_conduction_band_Å3": {"HSE06": -9.1, "DD-r²SCAN": -9.1, "r²SCAN": -9.9}, "slopes_of_the_formation_energy": {"meV_per_%_of_biaxial_strain": {"(0 0 1), (0 1 0), (1 0 0)": {"HSE06": 26, "DD-r²SCAN": 29, "r²SCAN": 32}}, "meV_per_%_of_strain_under_uniaxial_stress": {"[1 1 0], [1 -1 0], [1 0 -1], [0 1 1], [1 0 1], [0 1 -1]": {"HSE06": 12, "DD-r²SCAN": 13, "r²SCAN": 15}}}}, {"charge": 1, "net_spin_μB": 1, "structure_in_HSE06": {"point_group_within_0.04_Å": "m", "in_words": "A site of Si, which in the perfect crystal has 4 neighbours at a mean 2.35 Å, is empty, with 2 Si at 2.12 Å, 1 Si at 2.37 Å and 1 Si at 2.54 Å from its middle. The largest moments, in μB, are 0.44 on Si.", "nearest_atoms_Å": ["Si -1.14 1.34 -1.18", "Si 1.18 1.34 1.14", "Si -1.36 -1.39 1.36", "Si 1.46 -1.46 -1.47"]}, "elastic_dipole_eV": {"HSE06": [-7.7, -2.0, -7.7, -2.0, -4.8, 2.0], "DD-r²SCAN": [-4.7, -4.7, -4.7, -3.2, -3.2, 3.2], "r²SCAN": [-4.8, -4.8, -4.8, -3.1, -3.1, 3.1]}, "relaxation_volume_Å3": {"HSE06": -9.4, "DD-r²SCAN": -7.6, "r²SCAN": -8.0}, "relaxation_volume_with_the_Fermi_level_at_the_conduction_band_Å3": {"HSE06": -12.3, "DD-r²SCAN": -10.3, "r²SCAN": -10.8}, "slopes_of_the_formation_energy": {"meV_per_%_of_biaxial_strain": {"(0 0 1), (1 0 0)": {"HSE06": 40, "DD-r²SCAN": 59, "r²SCAN": 61}, "(0 1 0)": {"HSE06": 138, "DD-r²SCAN": 59, "r²SCAN": 61}}, "meV_per_%_of_strain_under_uniaxial_stress": {"[1 1 0], [0 1 -1]": {"HSE06": -3, "DD-r²SCAN": -7, "r²SCAN": -5}, "[1 -1 0], [0 1 1]": {"HSE06": 40, "DD-r²SCAN": 62, "r²SCAN": 62}, "[1 0 -1]": {"HSE06": 14, "DD-r²SCAN": -7, "r²SCAN": -5}, "[1 0 1]": {"HSE06": 115, "DD-r²SCAN": 62, "r²SCAN": 62}}}}, {"charge": 0, "net_spin_μB": 0, "structure_in_HSE06": {"point_group_within_0.04_Å": "-42m", "in_words": "A site of Si, which in the perfect crystal has 4 neighbours at a mean 2.35 Å, is empty, with 4 Si at 2.06 Å from its middle. The host's other largest moves are Si by 0.46 Å, Si by 0.46 Å, Si by 0.46 Å and Si by 0.46 Å.", "nearest_atoms_Å": ["Si -1.44 -1.04 1.04", "Si 1.44 -1.04 -1.04", "Si -1.44 1.04 -1.04", "Si 1.44 1.04 1.04"]}, "elastic_dipole_eV": {"HSE06": [-0.2, -21.3, -21.3, 0.0, 0.0, 0.0], "DD-r²SCAN": [0.7, -19.9, -19.9, 0.0, 0.0, 0.0], "r²SCAN": [0.6, -18.7, -18.7, 0.0, 0.0, 0.0]}, "relaxation_volume_Å3": {"HSE06": -23.4, "DD-r²SCAN": -21.1, "r²SCAN": -20.3}, "slopes_of_the_formation_energy": {"meV_per_%_of_biaxial_strain": {"(0 0 1), (0 1 0)": {"HSE06": 57, "DD-r²SCAN": 46, "r²SCAN": 44}, "(1 0 0)": {"HSE06": 425, "DD-r²SCAN": 402, "r²SCAN": 378}}, "meV_per_%_of_strain_under_uniaxial_stress": {"[1 1 0], [1 -1 0], [1 0 -1], [1 0 1]": {"HSE06": 27, "DD-r²SCAN": 22, "r²SCAN": 21}, "[0 1 1], [0 1 -1]": {"HSE06": 199, "DD-r²SCAN": 188, "r²SCAN": 177}}}}, {"charge": -1, "net_spin_μB": 1, "structure_in_HSE06": {"point_group_within_0.04_Å": "mm2", "in_words": "A site of Si, which in the perfect crystal has 4 neighbours at a mean 2.35 Å, is empty, with 2 Si at 1.96 Å and 2 Si at 2.12 to 2.13 Å from its middle. The host's other largest moves are Si by 0.54 Å, Si by 0.54 Å, Si by 0.33 Å and Si by 0.33 Å. The largest moments, in μB, are 0.23 on Si and 0.23 on Si.", "nearest_atoms_Å": ["Si 0.98 -0.98 -1.38", "Si -0.98 0.98 -1.38", "Si -1.18 -1.18 1.32", "Si 1.18 1.18 1.32", "Si -2.48 2.48 -0.03", "Si 2.48 -2.48 -0.03"]}, "elastic_dipole_eV": {"HSE06": [-18.4, -18.4, -4.0, 0.0, 0.0, 7.4], "DD-r²SCAN": [-17.5, -17.5, -3.1, 0.0, 0.0, 7.4], "r²SCAN": [-17.0, -17.0, -3.2, 0.0, 0.0, 7.1]}, "relaxation_volume_Å3": {"HSE06": -22.2, "DD-r²SCAN": -20.6, "r²SCAN": -20.5}, "relaxation_volume_with_the_Fermi_level_at_the_conduction_band_Å3": {"HSE06": -19.4, "DD-r²SCAN": -17.9, "r²SCAN": -17.7}, "slopes_of_the_formation_energy": {"meV_per_%_of_biaxial_strain": {"(0 0 1)": {"HSE06": 339, "DD-r²SCAN": 328, "r²SCAN": 316}, "(0 1 0), (1 0 0)": {"HSE06": 87, "DD-r²SCAN": 78, "r²SCAN": 77}}, "meV_per_%_of_strain_under_uniaxial_stress": {"[1 1 0]": {"HSE06": 79, "DD-r²SCAN": 75, "r²SCAN": 72}, "[1 -1 0]": {"HSE06": 238, "DD-r²SCAN": 232, "r²SCAN": 224}, "[1 0 -1], [0 1 1], [1 0 1], [0 1 -1]": {"HSE06": 41, "DD-r²SCAN": 37, "r²SCAN": 36}}}}], "levels": [{"transition": "(+2/+1)", "notes": ["In r²SCAN it lies outside the gap."], "above_the_valence_band_eV": {"HSE06": 0.09, "DD-r²SCAN": 0.04, "r²SCAN": -0.09}, "growth_of_its_distance_from_the_valence_band_meV_per_GPa": {"HSE06": -38, "DD-r²SCAN": -25, "r²SCAN": -23}, "growth_of_its_distance_from_the_conduction_band_meV_per_GPa": {"HSE06": 20, "DD-r²SCAN": 8, "r²SCAN": 6}}, {"transition": "(+1/0)", "above_the_valence_band_eV": {"HSE06": 0.11, "DD-r²SCAN": 0.18, "r²SCAN": 0.03}, "growth_of_its_distance_from_the_valence_band_meV_per_GPa": {"HSE06": -87, "DD-r²SCAN": -84, "r²SCAN": -77}, "growth_of_its_distance_from_the_conduction_band_meV_per_GPa": {"HSE06": 69, "DD-r²SCAN": 67, "r²SCAN": 60}}, {"transition": "(0/-1)", "above_the_valence_band_eV": {"HSE06": 0.8, "DD-r²SCAN": 0.74, "r²SCAN": 0.57}, "growth_of_its_distance_from_the_valence_band_meV_per_GPa": {"HSE06": 7, "DD-r²SCAN": 3, "r²SCAN": -1}, "growth_of_its_distance_from_the_conduction_band_meV_per_GPa": {"HSE06": -25, "DD-r²SCAN": -20, "r²SCAN": -16}}], "agreement_of_the_methods": "Each of the defect's volumes and slopes has 3 methods. Of the 29 that aren't close to zero, they differ on the sign of 2 (the uniaxial slope for the charge +1 on [1 0 -1] and the shift of (0/-1) from the valence band), and their range is a median 18% of the largest size. They differ on the order of the charges' volumes.", "series_in_HSE06": {"hydrostatic_pressure": {"volume_change_%": [-1.5, 0.0, 1.5], "pressure_GPa": [1.52, 0.0, -1.42], "band_gap_eV": [1.109, 1.136, 1.162], "charge_+2": {"change_in_formation_energy_meV": [-48, 0, 20], "the_same_at_the_conduction_band_meV": [-102, 0, 72], "mean_distance_from_an_empty_site_of_Si_to_its_neighbours_Å": [2.335, 2.406, 2.471]}, "charge_+1": {"change_in_formation_energy_meV": [-108, 0, 63], "the_same_at_the_conduction_band_meV": [-135, 0, 89], "mean_distance_from_an_empty_site_of_Si_to_its_neighbours_Å": [2.213, 2.287, 2.363]}, "charge_0": {"change_in_formation_energy_meV": [-231, 0, 198], "mean_distance_from_an_empty_site_of_Si_to_its_neighbours_Å": [2.016, 2.057, 2.103]}, "charge_-1": {"change_in_formation_energy_meV": [-220, 0, 190], "mean_distance_from_an_empty_site_of_Si_to_its_neighbours_Å": [2.0, 2.041, 2.084]}, "(+2/+1)_above_the_valence_band_eV": [0.027, 0.087, 0.131], "(+1/0)_above_the_valence_band_eV": [-0.014, 0.108, 0.243], "notes": ["At -1.5%, the two levels of the charge +1 are in reverse order, so it isn't stable at any Fermi level there.", "At -1.5%, (+1/0) lies in the valence band, so the charge +1 isn't stable in the gap there, though the supercell holds it."], "(0/-1)_above_the_valence_band_eV": [0.811, 0.8, 0.792]}, "biaxial_strain_on_(0 0 1)_unless_another_is_named": {"strain_%": [-2.0, -1.0, 0.0, 1.0, 2.0], "stress_GPa": [-3.92, -1.9, 0.0, 1.8, 3.49], "volume_change_per_unit_strain": 1.26, "band_gap_eV": [0.89, 1.015, 1.136, 0.965, 0.799], "rise_of_the_valence_top_beyond_its_mean_slope_meV": [97, 46, 0, 86, 169], "what_spin–orbit_coupling_would_add_to_that_rise_meV": [0, 0, 0, -14, -16], "charge_+2": {"change_in_formation_energy_meV": [32, 39, 0, 177, 307], "the_same_at_the_conduction_band_meV": [-460, -203, 0, -165, -367], "mean_distance_from_an_empty_site_of_Si_to_its_neighbours_Å": [2.278, 2.345, 2.406, 2.461, 2.513]}, "charge_+1": {"plane": [null, "(0 1 0)", null, "(0 0 1)", "(0 0 1)"], "change_in_formation_energy_meV": [null, -156, 0, 103, 145], "the_same_at_the_conduction_band_meV": [null, -277, 0, -68, -192], "mean_distance_from_an_empty_site_of_Si_to_its_neighbours_Å": [null, 2.202, 2.287, 2.338, 2.417]}, "charge_0": {"plane": ["(1 0 0)", "(1 0 0)", null, "(0 0 1)", "(0 0 1)"], "change_in_formation_energy_meV": [-965, -455, 0, 45, 68], "mean_distance_from_an_empty_site_of_Si_to_its_neighbours_Å": [2.002, 2.025, 2.057, 2.092, 2.128]}, "charge_-1": {"plane": ["(0 0 1)", "(0 0 1)", null, "(0 1 0)", "(0 1 0)"], "change_in_formation_energy_meV": [-874, -410, 0, -17, -64], "mean_distance_from_an_empty_site_of_Si_to_its_neighbours_Å": [1.982, 2.009, 2.041, 2.076, 2.11]}, "(+2/+1)_above_the_valence_band_eV": [null, -0.108, 0.087, 0.014, -0.074], "notes": ["At -1% and +2%, (+2/+1) lies in the valence band, so the charge +2 isn't stable in the gap there, though the supercell holds it.", "At -1%, the two levels of the charge +1 are in reverse order, so it isn't stable at any Fermi level there.", "At -1%, (+1/0) lies in the valence band, so the charge +1 isn't stable in the gap there, though the supercell holds it."], "(+1/0)_above_the_valence_band_eV": [null, -0.191, 0.108, 0.05, 0.031], "(0/-1)_above_the_valence_band_eV": [0.89, 0.845, 0.8, 0.738, 0.668]}, "uniaxial_stress_along_[1 1 0]_unless_another_is_named": {"strain_%": [-1.0, 0.0, 1.0], "stress_GPa": [-1.76, 0.0, 1.7], "volume_change_per_unit_strain": 0.59, "band_gap_eV": [1.027, 1.136, 1.048], "rise_of_the_valence_top_beyond_its_mean_slope_meV": [74, 0, 40], "what_spin–orbit_coupling_would_add_to_that_rise_meV": [-13, 0, -5], "charge_+2": {"change_in_formation_energy_meV": [118, 0, 78], "the_same_at_the_conduction_band_meV": [-100, 0, -98], "mean_distance_from_an_empty_site_of_Si_to_its_neighbours_Å": [2.377, 2.406, 2.431]}, "charge_+1": {"direction": ["[1 0 1]", null, "[1 1 0]"], "change_in_formation_energy_meV": [-73, 0, 11], "the_same_at_the_conduction_band_meV": [-182, 0, -77], "mean_distance_from_an_empty_site_of_Si_to_its_neighbours_Å": [2.257, 2.287, 2.331]}, "charge_0": {"direction": ["[0 1 1]", null, "[1 1 0]"], "change_in_formation_energy_meV": [-211, 0, 19], "mean_distance_from_an_empty_site_of_Si_to_its_neighbours_Å": [2.042, 2.057, 2.073]}, "charge_-1": {"direction": ["[1 -1 0]", null, "[1 0 -1]"], "change_in_formation_energy_meV": [-320, 0, -10], "mean_distance_from_an_empty_site_of_Si_to_its_neighbours_Å": [2.031, 2.041, 2.057]}, "(+2/+1)_above_the_valence_band_eV": [-0.104, 0.087, 0.019], "notes": ["At -1%, (+2/+1) lies in the valence band, so the charge +2 isn't stable in the gap there, though the supercell holds it.", "At -1%, (+1/0) lies in the valence band, so the charge +1 isn't stable in the gap there, though the supercell holds it."], "(+1/0)_above_the_valence_band_eV": [-0.03, 0.108, 0.117], "(0/-1)_above_the_valence_band_eV": [0.69, 0.8, 0.77]}}, "run_times": ["HSE06 relaxation and search for lower states of the perfect supercell, in the DFT code (256 atoms): 30 s on one H200.", "HSE06 relaxation and search for lower states, in the DFT code, 5 runs (255 atoms): 34 to 74 s each on one H200.", "HSE06 relaxations and searches for lower states under strain of the perfect supercell, in the DFT code, 3 runs (256 atoms): 59 to 105 s each on one H100.", "HSE06 relaxations and searches for lower states under strain of the perfect supercell, in the DFT code, 6 runs (256 atoms): 56 to 110 s each on one H200.", "HSE06 relaxations and searches for lower states under strain, in the DFT code, 4 runs (255 atoms): 222 to 309 s each on one H200.", "r²SCAN relaxation and search for lower states of the perfect supercell, in the DFT code (256 atoms): 158 s on 16 vCPUs (AMD EPYC).", "r²SCAN relaxation, in the DFT code, 9 runs (255 atoms): 105 to 422 s each on 8 vCPUs (AMD EPYC, Intel Xeon).", "HSE06 relaxation, in the DFT code, 2 runs (255 atoms): 13 to 19 s each on one H200.", "DD-r²SCAN relaxation and search for lower states of the perfect supercell, in the DFT code (256 atoms): 47 s on one H200.", "DD-r²SCAN relaxation and search for lower states, in the DFT code, 2 runs (255 atoms): 54 to 58 s each on one H200.", "DD-r²SCAN relaxation and search for lower states, in the DFT code, 2 runs (255 atoms): 52 to 81 s each on one H100.", "r²SCAN relaxation and search for lower states, in the DFT code, 4 runs (255 atoms): 163 to 530 s each on 16 vCPUs (AMD EPYC)."]}